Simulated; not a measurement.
{"formula": "CaPd2Sn3", "space_group": "C2/m", "property": "orbital make-up of the electronic states", "method": {"name": "r²SCAN, with Löwdin's projections of the states", "program": "our DFT code", "known_error": "In our tests on 61 crystals, our DFT code and VASP agreed within 0.05 eV on a centre and 1 point on a share nine times in ten, but another choice of orbitals often changes a share by 10 to 60% of itself, and typically moves a centre by 0.1 eV, or by 0.3 for an early metal's d and 0.7 for a metal's p."}, "notes": ["Our DFT code projects the states on free atoms' orbitals, made orthogonal by Löwdin's method, and our own script averages over energy, so counts and shares are approximate.", "A shell's centre is the mean energy of the middle 80% of its filled states, over all its element's atoms, and its marks are the means around their 10% and 90% points. Its count includes its share of the bonds, so a formally empty shell has one too.", "Energies are from the Fermi level, and states are counted down to −12 eV, or −17 for Sn 5s and Sn 5p. A shell may have gaps between its marks, so its centre is a mean and needn't be a level. Weight in a distant band can pull a mark far out, and the centre too.", "Densities of states are of both spins, and are converged to about 5%, except beside narrow peaks and in dips. Those at the Fermi level are averaged over about 0.1 eV, so beside a steep edge they take in its tail.", "The rest of the states lies in shells that aren't named, such as most elements' outer s, or in no orbital, as between the atoms. Most metals' empty p shells aren't projected on, so their neighbours' counts and shares take in part of that weight.", "The empty d shell of Ca is projected on for the shares, and not for the counts.", "The d shell of Ca is wide enough to take in part of the neighbours' states, so its weight at the Fermi level can be too high.", "These states are calculated without spin–orbit coupling, which would split Sn 5p."], "caution": "The crystal's structure or ground state is in some doubt; see the notes after the results.", "structure": {"cell": {"a": 17.712, "b": 4.386, "c": 11.266, "beta": 110.8}, "sites": [["Ca", "2a", 0, 0, 0], ["Ca", "4i", 0.1593, 0, 0.6995], ["Pd", "4i", 0.1963, 0, 0.1262], ["Pd", "4i", 0.3635, 0, 0.5573], ["Pd", "4i", 0.4735, 0, 0.2099], ["Sn", "2d", 0, 0.5, 0.5], ["Sn", "4i", 0.0352, 0, 0.3415], ["Sn", "4i", 0.2168, 0, 0.3798], ["Sn", "4i", 0.3221, 0, 0.0434], ["Sn", "4i", 0.3782, 0, 0.8158]], "relaxed_in": "r²SCAN", "starting_structure": "a guess, made by putting other elements into a known structure and scaling its cell"}, "values": {"filled_shells": {"Pd 4d": {"electrons_per_atom": 9.4, "centre_eV": -3.48, "lower_mark_eV": -5.0, "upper_mark_eV": -2.0}, "Sn 5s": {"electrons_per_atom": 1.5, "centre_eV": -7.51, "lower_mark_eV": -10.2, "upper_mark_eV": -1.8}, "Sn 5p": {"electrons_per_atom": 2.8, "centre_eV": -3.3, "lower_mark_eV": -7.2, "upper_mark_eV": -0.7}}, "states_at_the_fermi_level_per_eV_per_atom": 0.32, "mean_states_per_eV_per_atom_in_ranges_from_the_fermi_level": {"−1.5 to 0 eV": 0.41, "−0.3 to 0 eV": 0.29, "0 to 0.3 eV": 0.31, "0 to 1.5 eV": 0.35}, "shares_at_the_fermi_level_percent": {"Sn 5p": 48, "Pd 4d": 18, "Ca 3d": 13, "Sn 5s": 11, "the rest": 9}, "states_at_the_fermi_level_per_eV_per_atom_of_its_element": {"Ca 3d": 0.25, "Pd 4d": 0.17, "Sn 5s": 0.073, "Sn 5p": 0.31}}, "ground_state": {"method": "r²SCAN", "program": "our DFT code", "energy_above_hull_meV_per_atom": 81, "magnetic_order": "none"}, "notes_on_the_results": {"notes": ["Within 1.5 eV of the Fermi level the density of states, per eV and atom and averaged over about 0.1 eV, is highest (0.56) at the lower end of that range. Within 1.5 eV of the Fermi level it is lowest (0.27) at +0.30 eV.", "The remaining notes are on the crystal's structure and ground state.", "The crystal's relaxation moved far from the starting structure."]}, "run_times": {"this_property": ["Our DFT code, r²SCAN single point with density of states, 2 runs (18 atoms, 324 k-points, 1,792-point k-mesh for the density of states): 4.5 to 5.1 min each on 16 vCPUs (Intel Xeon).", "Of these, the runs added for the analysis of the shells (methods run: r²SCAN) used 71 vCPU-minutes.", "Of these, the runs added for the analysis of the Fermi level (methods run: r²SCAN) used 81 vCPU-minutes.", "A calculation may also rest on runs that weren't added for it."]}}